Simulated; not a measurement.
{"material": "R-3 BiI₃(0001) on P6₃mc MgTe(10-10)", "family": "junctions of semiconductors and insulators", "design": {"substrate": "MgTe", "film": "BiI3", "fit": 1}, "method": "One abrupt interface between two stoichiometric slabs in vacuum, at 0 K, with the film strained to the substrate. Indices are on the axes of each space group's standard setting. Each crystal was relaxed beforehand in r²SCAN+rVV10 in VASP. The learned potential PET-MAD ranked its faces and endings, and with D3 chose the arrangement, and but for magnetic metals and some other magnets set the film's thinning and inner displacements and each slab's far face, which DFT holds as they are. r²SCAN+rVV10 in our DFT code (PAW, 480 eV, dipole correction) relaxed up to 6 Å on each side of the interface, and the same atoms of each slab alone, for up to three pairs of endings. The values are those of the pair with the highest work of separation less the cost of its two cuts, which is the potential's less what the bare slabs gain in DFT. Band edges are those of the unstrained bulk crystals in HSE06, plus any spin–orbit shift, lined up by the atoms' potentials in each slab's middle, and followed to the interface along any field there. The spin–orbit shifts of BiI₃ are HSE06's own, on that build. They're how far the whole zone's edges move, against the mean potential, when the coupling is turned on. The spin–orbit shifts of MgTe are from r²SCAN in VASP.", "check_against_measurements": {"summary": "The valence offsets were compared with published measurements on 103 pairs, whatever face was measured, and the conduction offsets on 40, many of them derived from measured gaps. They were 0.91 and 0.93 eV off (root mean square). Half of the valence offsets were within 0.38 eV, but 19 missed by over 1 eV, and the worst by 3.9 eV. Sorted afterwards, those with a face that is said to be made neutral by a partly filled plane, or with a warning of a field, did no better than predicting no change, and those with a gap of over 6 eV were about 1.2 eV off. The work and the dipole are unchecked. About a fifth of the library was added after this comparison: most of its magnets, ordered alloys and semimetals, every crystal of over 24 atoms, and those with Pr, Nd or a noble gas.", "properties": {"valence offset": {"bar": "missed, with a mean error in a change of 0.92 eV, against a bar of 0.35 and 1.76 for predicting no change", "least_change_taken_as_resolved": "0.95 eV"}, "conduction offset": {"bar": "missed, with a mean error in a change of 0.70 eV, against a bar of 0.35 and 1.42 for predicting no change", "least_change_taken_as_resolved": "0.95 eV"}}}, "known_limit": "Our DFT code often warns that a k-mesh, which is shifted off Γ, lacks the crystal's symmetry. For 107 bulk crystals with that warning, the HSE06 gaps were within 0.1 eV of VASP's. Its effect on the slabs is untested.", "warnings": ["Nothing tests how far the two crystals would react in time, or whether this interface could be grown. Other faces, endings or oxygen contents can give very different values."], "caution": "Some of these results are doubtful; see the notes after them.", "substrate": {"formula": "MgTe", "space_group": "P6_3mc", "lattice_lengths_A": [4.554, 4.554, 7.436], "face": "(10-10)", "cells_in_the_ending": 1, "outer_planes_before_relaxing": "MgTe, MgTe at 1.3 Å", "on_the_relaxed_bare_face": "each element's outermost atom lies at a depth of 0.0 Å for Te and 0.9 Å for Mg", "hse06_gap_eV": 3.11, "r2scan_rvv10_gap_without_spin_orbit_coupling_eV": 3.15, "spin_orbit_coupling_included": true, "bare_ionisation_energy_eV": 6.28, "bare_electron_affinity_eV": 3.17}, "film": {"formula": "BiI3", "space_group": "R-3", "lattice_lengths_A": [7.559, 7.559, 20.903], "face": "(0001)", "cells_in_the_ending": 1, "outer_planes_before_relaxing": "I₃, Bi₂ at 1.8 Å", "on_the_relaxed_bare_face": "each element's outermost atom lies at a depth of 0.0 Å for I and 1.8 Å for Bi", "note": "The lattice lengths are the unstrained crystal's, and the bare levels the strained film's.", "hse06_gap_eV": 1.8, "r2scan_rvv10_gap_without_spin_orbit_coupling_eV": 2.73, "spin_orbit_coupling_included": true, "bare_ionisation_energy_eV": 6.66, "bare_electron_affinity_eV": 4.86}, "fit": "2 cells of BiI₃(0001) on 3 of MgTe(10-10), with [1-210] along [0001], in 101.6 Å² and 108 atoms; the film is strained by +4.4% and −1.6% in the plane and −0.5% along its normal", "values": {"valence_offset_eV": -1.32, "conduction_offset_eV": -2.63, "work_of_separation_J_per_m2": 0.21, "shortest_distance_across_A": 3.17, "interface_dipole_eV": -0.94, "alignment": "staggered (type II), with the lower conduction edge in BiI₃ and the higher valence edge in MgTe"}, "standard_errors": {}, "definitions": {"valence_offset_eV": "The film's valence edge less the substrate's.", "conduction_offset_eV": "The film's conduction edge less the substrate's.", "work_of_separation_J_per_m2": "The energy to part the interface into two relaxed slabs, with the film still strained.", "shortest_distance_across_A": "The shortest distance between an atom of the substrate and one of the film.", "interface_dipole_eV": "How far joining raises the film's levels against the substrate's, from where a common vacuum level puts them."}, "search": ["the learned potential PET-MAD, with D3's dispersion, relaxed 32 placings, and has a work of separation of 0.29 J/m² for this one", "MgTe ends, before relaxing and in one cell of its face, in MgTe, MgTe at 1.3 Å", "BiI₃ ends, before relaxing and in one cell of its face, in I₃, Bi₂ at 1.8 Å"], "other_endings": [], "bonding": "shortest distance across 3.17 Å (I–Mg, the film's atom first); contacts within 1.17 times their covalent radii and 0.7 Å of both atoms' shortest: I–Mg 3.0 per nm² at 3.17–3.26 Å", "structure": {"cell_A": [[0.0, 7.436, 0.0], [-13.663, 0.0, 0.0], [0.0, 0.0, 51.2]], "symbols": "Mg Te Mg Te Mg Te Mg Te Mg Te Mg Te Mg Te Mg Te Mg Te Mg Te Mg Te Mg Te Mg Te Mg Te Mg Te Mg Te Mg Te Mg Te Mg Te Mg Te Mg Te Mg Te Mg Te Mg Te Mg Te Mg Te Mg Te Mg Te Mg Te Mg Te I I I Bi Bi I I I I I I Bi Bi I I I I I I Bi Bi I I I I I I Bi Bi I I I I I I Bi Bi I I I I I I Bi Bi I I I", "substrate_atoms": 60, "positions_from_the_learned_potential_A": [[-4.55, 6.94, 7.74], [-4.56, 4.42, 6.88], [-6.83, 3.75, 8.3], [-6.83, 0.88, 8.44], [-6.83, 7.42, 11.1], [-6.83, 4.64, 11.01], [-9.11, 3.74, 12.35], [-9.11, 0.95, 12.35], [-4.55, 0.02, 14.98], [-4.55, 4.66, 14.98], [-6.83, 3.74, 16.3], [-6.83, 0.95, 16.3], [-6.83, 0.02, 18.93], [-6.83, 4.66, 18.93], [-9.11, 3.74, 20.28], [-9.11, 0.96, 20.17], [-4.56, 0.09, 22.87], [-4.56, 4.68, 22.88], [-6.82, 3.5, 24.0], [-6.85, 0.81, 24.19], [-13.66, 6.94, 7.74], [-0.0, 4.42, 6.88], [-2.28, 3.75, 8.3], [-2.27, 0.88, 8.44], [-2.28, 7.42, 11.1], [-2.28, 4.64, 11.01], [-4.55, 3.74, 12.35], [-4.55, 0.95, 12.35], [-0.0, 0.02, 14.98], [-0.0, 4.66, 14.98], [-2.28, 3.74, 16.3], [-2.28, 0.95, 16.3], [-2.28, 0.02, 18.93], [-2.28, 4.66, 18.93], [-4.56, 3.73, 20.26], [-4.55, 0.95, 20.18], [-13.66, 0.09, 22.86], [-13.65, 4.68, 22.89], [-2.28, 3.52, 23.94], [-2.27, 0.84, 24.19], [-9.11, 6.94, 7.74], [-9.11, 4.42, 6.88], [-11.39, 3.75, 8.3], [-11.38, 0.88, 8.44], [-11.39, 7.42, 11.1], [-11.39, 4.64, 11.01], [-13.66, 3.74, 12.35], [-13.66, 0.95, 12.35], [-9.11, 0.02, 14.98], [-9.11, 4.66, 14.98], [-11.39, 3.74, 16.3], [-11.39, 0.95, 16.3], [-11.39, 0.02, 18.93], [-11.39, 4.66, 18.93], [-13.66, 3.74, 20.26], [-0.0, 0.96, 20.18], [-9.11, 0.08, 22.83], [-9.11, 4.66, 22.93], [-11.4, 3.49, 24.01], [-11.38, 0.81, 24.17], [-0.11, 2.8, 44.32], [-4.55, 2.79, 44.29], [-2.21, 6.53, 44.32], [-6.81, 1.59, 42.53], [-2.32, 1.59, 42.52], [-2.19, 4.11, 40.73], [-4.58, 0.37, 40.77], [-0.09, 0.37, 40.73], [-2.37, 6.64, 37.47], [-6.81, 6.65, 37.44], [-4.49, 2.95, 37.48], [-2.25, 1.72, 35.68], [-4.58, 5.43, 35.67], [-4.47, 0.52, 33.89], [-0.03, 0.5, 33.91], [-2.34, 4.21, 33.88], [-4.64, 3.11, 30.66], [-2.27, 6.67, 30.61], [-6.7, 6.78, 30.62], [-4.52, 5.6, 28.84], [-6.86, 1.84, 28.88], [-6.83, 4.4, 26.91], [-2.28, 4.38, 26.88], [-4.46, 0.74, 27.26], [-6.94, 6.51, 44.32], [-11.38, 6.51, 44.29], [-9.04, 2.81, 44.32], [-13.64, 5.31, 42.53], [-9.16, 5.31, 42.52], [-9.02, 0.39, 40.73], [-11.42, 4.09, 40.77], [-6.92, 4.09, 40.73], [-9.2, 2.92, 37.47], [-13.64, 2.93, 37.44], [-11.32, 6.66, 37.48], [-9.08, 5.44, 35.68], [-11.41, 1.71, 35.67], [-11.3, 4.23, 33.89], [-6.86, 4.22, 33.91], [-9.17, 0.49, 33.88], [-11.53, 6.77, 30.63], [-9.08, 3.1, 30.62], [-13.6, 3.13, 30.67], [-11.36, 1.85, 28.89], [-0.03, 5.6, 28.84], [-0.06, 0.76, 27.26], [-9.13, 0.58, 27.25], [-11.37, 4.39, 26.91]], "relaxed_positions_A": [[-4.55, 6.94, 7.74], [-4.56, 4.42, 6.88], [-6.83, 3.75, 8.3], [-6.83, 0.88, 8.44], [-6.83, 7.42, 11.1], [-6.83, 4.64, 11.01], [-9.11, 3.74, 12.35], [-9.11, 0.95, 12.35], [-4.55, 0.02, 14.98], [-4.55, 4.66, 14.98], [-6.83, 3.74, 16.3], [-6.83, 0.95, 16.3], [-6.83, 0.02, 18.93], [-6.83, 4.66, 18.93], [-9.11, 3.75, 20.26], [-9.11, 0.96, 20.19], [-4.55, 0.09, 22.86], [-4.56, 4.68, 22.89], [-6.82, 3.47, 23.93], [-6.84, 0.79, 24.21], [-13.66, 6.94, 7.74], [-0.0, 4.42, 6.88], [-2.28, 3.75, 8.3], [-2.27, 0.88, 8.44], [-2.28, 7.42, 11.1], [-2.28, 4.64, 11.01], [-4.55, 3.74, 12.35], [-4.55, 0.95, 12.35], [0.0, 0.02, 14.98], [0.0, 4.66, 14.98], [-2.28, 3.74, 16.3], [-2.28, 0.95, 16.3], [-2.28, 0.02, 18.93], [-2.28, 4.66, 18.93], [-4.56, 3.74, 20.24], [-4.55, 0.95, 20.21], [-13.67, 0.09, 22.86], [-13.66, 4.68, 22.89], [-2.28, 3.49, 23.84], [-2.27, 0.83, 24.24], [-9.11, 6.94, 7.74], [-9.11, 4.42, 6.88], [-11.39, 3.75, 8.3], [-11.38, 0.88, 8.44], [-11.39, 7.42, 11.1], [-11.39, 4.64, 11.01], [-13.66, 3.74, 12.35], [-13.66, 0.95, 12.35], [-9.11, 0.02, 14.98], [-9.11, 4.66, 14.98], [-11.39, 3.74, 16.3], [-11.39, 0.95, 16.3], [-11.39, 0.02, 18.93], [-11.39, 4.66, 18.93], [-13.66, 3.74, 20.24], [-0.0, 0.95, 20.21], [-9.11, 0.08, 22.82], [-9.11, 4.67, 22.94], [-11.4, 3.47, 23.93], [-11.38, 0.79, 24.2], [-0.11, 2.78, 44.44], [-4.55, 2.77, 44.42], [-2.22, 6.51, 44.44], [-6.81, 1.58, 42.65], [-2.33, 1.57, 42.64], [-2.2, 4.09, 40.85], [-4.59, 0.36, 40.89], [-0.09, 0.36, 40.85], [-2.37, 6.62, 37.59], [-6.82, 6.63, 37.56], [-4.5, 2.93, 37.6], [-2.26, 1.71, 35.81], [-4.59, 5.41, 35.79], [-4.48, 0.5, 34.01], [-0.03, 0.49, 34.03], [-2.35, 4.19, 34.0], [-4.65, 3.11, 30.72], [-2.27, 6.68, 30.66], [-6.72, 6.77, 30.66], [-4.52, 5.59, 28.86], [-6.86, 1.84, 28.9], [-6.78, 4.38, 26.96], [-2.28, 4.4, 26.97], [-4.48, 0.73, 27.3], [-6.95, 6.5, 44.44], [-11.39, 6.49, 44.42], [-9.05, 2.8, 44.44], [-13.64, 5.29, 42.65], [-9.16, 5.29, 42.64], [-9.03, 0.37, 40.85], [-11.42, 4.07, 40.89], [-6.93, 4.07, 40.85], [-9.2, 2.91, 37.59], [-13.65, 2.92, 37.56], [-11.33, 6.65, 37.6], [-9.09, 5.42, 35.81], [-11.42, 1.69, 35.79], [-11.31, 4.22, 34.01], [-6.86, 4.21, 34.03], [-9.18, 0.47, 34.0], [-11.51, 6.76, 30.66], [-9.09, 3.08, 30.68], [-13.59, 3.13, 30.73], [-11.36, 1.84, 28.91], [-0.03, 5.59, 28.87], [-0.05, 0.75, 27.3], [-9.12, 0.64, 27.22], [-11.43, 4.37, 26.97]], "largest_force_eV_per_A": 0.015}, "notes_on_the_results": {"warnings": ["The comparison with measurements had no search of the whole zone, and took every spin–orbit shift from r²SCAN, so it doesn't test how the edges of BiI₃ are found here."]}, "run_times": ["structure search with the learned potential PET-MAD and D3 (108 atoms): 175 s on 16 vCPUs (AMD EPYC).", "r²SCAN+rVV10 potentials and edges of a bulk crystal in our DFT code, 2 runs (4 to 8 atoms): 7 to 13 s each on 16 vCPUs (AMD EPYC).", "HSE06 band edges of a bulk crystal in our DFT code, 2 runs (4 to 8 atoms): 11 to 22 s each on 16 vCPUs (AMD EPYC).", "r²SCAN+rVV10 relaxation of a slab in our DFT code, 3 runs (48 to 108 atoms): 22 to 455 s each on 16 vCPUs (AMD EPYC, Intel Xeon).", "r²SCAN+rVV10 single point of a slab in our DFT code, 3 runs (48 to 108 atoms): 35 to 276 s each on 16 vCPUs (AMD EPYC, Intel Xeon).", "HSE06 band edges of MgTe, at listed points and over the zone, in our DFT code (4 atoms): 7 s on 16 vCPUs (Intel Xeon).", "HSE06 band edges of BiI₃, at listed points and over the zone, in our DFT code (8 atoms): 42 s on 16 vCPUs (AMD EPYC).", "HSE06 band edges of BiI₃ over the zone, without and with spin–orbit coupling, each started from r²SCAN, in our DFT code (8 atoms): 558 s on 16 vCPUs (Intel Xeon)."]}